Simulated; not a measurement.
{"material": "Pbcm PbO(100) on Pnma Ca₂Si(001)", "family": "junctions of semiconductors and insulators", "design": {"substrate": "Ca2Si", "film": "PbO", "fit": 1}, "method": "One abrupt interface between two stoichiometric slabs in vacuum, at 0 K, with the film strained to the substrate. Indices are on the axes of each space group's standard setting. Each crystal was relaxed beforehand in r²SCAN+rVV10 in VASP. The learned potential PET-MAD ranked its faces and endings, and with D3 chose the arrangement, and but for magnetic metals and some other magnets set the film's thinning and inner displacements and each slab's far face, which DFT holds as they are. r²SCAN+rVV10 in our DFT code (PAW, 480 eV, dipole correction) relaxed up to 6 Å on each side of the interface, and the same atoms of each slab alone, for up to three pairs of endings. The values are those of the pair with the highest work of separation less the cost of its two cuts, which is the potential's less what the bare slabs gain in DFT. Band edges are those of the unstrained bulk crystals in HSE06, plus any spin–orbit shift from r²SCAN in VASP, lined up by the atoms' potentials in each slab's middle, and followed to the interface along any field there.", "check_against_measurements": {"summary": "The valence offsets were compared with published measurements on 103 pairs, whatever face was measured, and the conduction offsets on 40, many of them derived from measured gaps. They were 0.91 and 0.93 eV off (root mean square). Half of the valence offsets were within 0.38 eV, but 19 missed by over 1 eV, and the worst by 3.9 eV. Sorted afterwards, those with a face that is said to be made neutral by a partly filled plane, or with a warning of a field, did no better than predicting no change, and those with a gap of over 6 eV were about 1.2 eV off. The work and the dipole are unchecked. About a fifth of the library was added after this comparison: most of its magnets, ordered alloys and semimetals, every crystal of over 24 atoms, and those with Pr, Nd or a noble gas.", "properties": {"valence offset": {"bar": "missed, with a mean error in a change of 0.92 eV, against a bar of 0.35 and 1.76 for predicting no change", "least_change_taken_as_resolved": "0.95 eV"}, "conduction offset": {"bar": "missed, with a mean error in a change of 0.70 eV, against a bar of 0.35 and 1.42 for predicting no change", "least_change_taken_as_resolved": "0.95 eV"}}}, "warnings": ["Nothing tests how far the two crystals would react in time, or whether this interface could be grown. Other faces, endings or oxygen contents can give very different values."], "substrate": {"formula": "Ca2Si", "space_group": "Pnma", "lattice_lengths_A": [7.59, 4.809, 8.998], "face": "(001)", "cells_in_the_ending": 1, "outer_planes_before_relaxing": "Ca, CaSi at 0.8 Å, CaSi at 2.4 Å", "on_the_relaxed_bare_face": "each element's outermost atom lies at a depth of 0.0 Å for Ca and 0.6 Å for Si", "hse06_gap_eV": 0.68, "r2scan_rvv10_gap_without_spin_orbit_coupling_eV": 0.5, "spin_orbit_coupling_included": false, "bare_ionisation_energy_eV": 2.78, "bare_electron_affinity_eV": 2.1}, "film": {"formula": "PbO", "space_group": "Pbcm", "lattice_lengths_A": [5.915, 5.502, 4.724], "face": "(100)", "cells_in_the_ending": 1, "outer_planes_before_relaxing": "Pb₂, O₂ at 0.6 Å, O₂ at 2.2 Å, Pb₂ at 2.7 Å", "on_the_relaxed_bare_face": "each element's outermost atom lies at a depth of 0.0 Å for Pb and 0.6 Å for O", "note": "The lattice lengths are the unstrained crystal's, and the bare levels the strained film's.", "hse06_gap_eV": 2.9, "r2scan_rvv10_gap_without_spin_orbit_coupling_eV": 2.45, "spin_orbit_coupling_included": true, "bare_ionisation_energy_eV": 5.46, "bare_electron_affinity_eV": 2.56}, "fit": "4 cells of PbO(100) on 3 of Ca₂Si(001), with [001] along [010], in 109.5 Å² and 218 atoms; the film is strained by +3.5% and +1.8% in the plane and −0.8% along its normal", "values": {"valence_offset_eV": -2.62, "conduction_offset_eV": -0.4, "work_of_separation_J_per_m2": 0.5, "shortest_distance_across_A": 2.43, "interface_dipole_eV": 0.06, "alignment": "staggered (type II), with the lower conduction edge in PbO and the higher valence edge in Ca₂Si"}, "standard_errors": {}, "definitions": {"valence_offset_eV": "The film's valence edge less the substrate's.", "conduction_offset_eV": "The film's conduction edge less the substrate's.", "work_of_separation_J_per_m2": "The energy to part the interface into two relaxed slabs, with the film still strained.", "shortest_distance_across_A": "The shortest distance between an atom of the substrate and one of the film.", "interface_dipole_eV": "How far joining raises the film's levels against the substrate's, from where a common vacuum level puts them."}, "search": ["the learned potential PET-MAD, with D3's dispersion, relaxed 32 placings, and has a work of separation of 0.60 J/m² for this one", "Ca₂Si ends, before relaxing and in one cell of its face, in Ca, CaSi at 0.8 Å, CaSi at 2.4 Å", "PbO ends, before relaxing and in one cell of its face, in Pb₂, O₂ at 0.6 Å, O₂ at 2.2 Å, Pb₂ at 2.7 Å"], "other_endings": [], "bonding": "shortest distance across 2.43 Å (O–Ca, the film's atom first); contacts within 1.17 times their covalent radii and 0.7 Å of both atoms' shortest: O–Ca 2.7 per nm² at 2.43–2.80 Å, Pb–Ca 4.6 per nm² at 3.18–3.52 Å", "structure": {"cell_A": [[4.809, 0.0, 0.0], [0.0, 22.769, 0.0], [0.0, 0.0, 57.6]], "symbols": "Ca Si Ca Ca Si Ca Ca Si Ca Ca Si Ca Ca Si Ca Ca Si Ca Ca Si Ca Ca Si Ca Ca Si Ca Ca Si Ca Ca Si Ca Ca Si Ca Ca Si Ca Ca Si Ca Ca Si Ca Ca Si Ca Ca Si Ca Ca Si Ca Ca Si Ca Ca Si Ca Ca Si Ca Ca Si Ca Ca Si Ca Ca Si Ca Ca Si Ca Ca Si Ca Ca Si Ca Ca Si Ca Ca Si Ca Ca Si Ca Pb Pb O O O O Pb Pb Pb Pb O O O O Pb Pb Pb Pb O O O O Pb Pb Pb Pb O O O O Pb Pb Pb Pb O O O O Pb Pb Pb Pb O O O O Pb Pb Pb Pb O O O O Pb Pb Pb Pb O O O O Pb Pb Pb Pb O O O O Pb Pb Pb Pb O O O O Pb Pb Pb Pb O O O O Pb Pb Pb Pb O O O O Pb Pb Pb Pb O O O O Pb Pb Pb Pb O O O O Pb Pb Pb Pb O O O O Pb Pb Pb Pb O O O O Pb Pb", "substrate_atoms": 90, "positions_from_the_learned_potential_A": [[3.61, 3.54, 6.96], [1.2, 1.94, 7.59], [1.19, 6.58, 7.61], [3.61, 1.07, 9.08], [3.6, 5.68, 9.24], [1.2, 3.68, 9.99], [1.21, 7.48, 11.26], [3.61, 1.92, 11.93], [3.61, 4.97, 12.19], [1.2, 2.62, 13.54], [1.2, 5.67, 13.8], [3.61, 0.15, 14.47], [3.61, 3.94, 15.76], [1.2, 1.87, 16.43], [1.2, 6.42, 16.69], [3.61, 1.17, 18.04], [3.61, 5.72, 18.3], [1.2, 3.65, 18.97], [1.2, 7.44, 20.26], [3.61, 1.92, 20.93], [3.61, 4.97, 21.19], [1.2, 2.62, 22.54], [1.2, 5.67, 22.8], [3.61, 0.13, 23.51], [3.61, 3.88, 24.75], [1.19, 2.02, 25.52], [1.2, 6.49, 25.59], [3.6, 1.18, 27.36], [3.6, 5.71, 27.02], [1.19, 4.11, 27.86], [3.61, 11.13, 6.96], [1.2, 9.53, 7.59], [1.19, 14.17, 7.61], [3.61, 8.66, 9.08], [3.6, 13.27, 9.24], [1.2, 11.27, 9.99], [1.21, 15.07, 11.26], [3.61, 9.51, 11.93], [3.61, 12.56, 12.19], [1.2, 10.21, 13.54], [1.2, 13.26, 13.8], [3.61, 7.74, 14.47], [3.61, 11.53, 15.76], [1.2, 9.46, 16.43], [1.2, 14.01, 16.69], [3.61, 8.76, 18.04], [3.61, 13.31, 18.3], [1.2, 11.24, 18.97], [1.2, 15.03, 20.26], [3.61, 9.51, 20.93], [3.61, 12.56, 21.19], [1.2, 10.21, 22.54], [1.2, 13.26, 22.8], [3.61, 7.71, 23.5], [3.61, 11.45, 24.76], [1.2, 9.45, 25.45], [1.21, 13.97, 25.69], [3.6, 8.63, 27.14], [3.61, 13.13, 27.18], [1.2, 11.4, 27.82], [3.61, 18.72, 6.96], [1.2, 17.12, 7.59], [1.19, 21.76, 7.61], [3.61, 16.25, 9.08], [3.6, 20.86, 9.24], [1.2, 18.86, 9.99], [1.21, 22.66, 11.26], [3.61, 17.1, 11.93], [3.61, 20.15, 12.19], [1.2, 17.8, 13.54], [1.2, 20.85, 13.8], [3.61, 15.32, 14.47], [3.61, 19.12, 15.76], [1.2, 17.05, 16.43], [1.2, 21.6, 16.69], [3.61, 16.35, 18.04], [3.61, 20.9, 18.3], [1.2, 18.83, 18.97], [1.2, 22.62, 20.26], [3.61, 17.1, 20.93], [3.61, 20.15, 21.19], [1.2, 17.8, 22.54], [1.2, 20.85, 22.8], [3.61, 15.28, 23.5], [3.61, 19.12, 24.72], [1.21, 17.0, 25.46], [1.2, 21.87, 25.64], [3.62, 16.09, 27.13], [3.6, 20.97, 27.04], [1.21, 19.23, 27.51], [1.17, 16.18, 50.64], [3.58, 13.56, 50.63], [1.17, 13.99, 50.08], [3.57, 15.75, 50.09], [3.57, 18.59, 48.51], [1.17, 16.84, 48.51], [3.58, 16.4, 47.96], [1.17, 19.03, 47.96], [1.16, 16.21, 44.73], [3.57, 13.59, 44.74], [1.17, 14.03, 44.17], [3.57, 15.77, 44.17], [3.57, 18.62, 42.61], [1.17, 16.88, 42.61], [3.57, 16.44, 42.04], [1.16, 19.05, 42.04], [1.16, 16.21, 38.87], [3.57, 13.59, 38.87], [1.17, 14.03, 38.3], [3.57, 15.77, 38.3], [3.57, 18.62, 36.74], [1.17, 16.88, 36.74], [3.57, 16.44, 36.18], [1.16, 19.05, 36.17], [1.11, 15.82, 33.28], [3.52, 13.17, 33.1], [1.28, 13.67, 32.59], [3.69, 15.39, 32.61], [3.72, 18.28, 31.19], [1.31, 16.54, 31.16], [3.51, 16.15, 30.57], [1.11, 18.7, 30.66], [1.17, 10.49, 50.64], [3.58, 7.86, 50.63], [1.17, 8.3, 50.08], [3.57, 10.05, 50.09], [3.57, 12.9, 48.51], [1.17, 11.15, 48.51], [3.58, 10.71, 47.96], [1.17, 13.33, 47.96], [1.16, 10.52, 44.73], [3.57, 7.9, 44.74], [1.17, 8.34, 44.17], [3.57, 10.08, 44.17], [3.57, 12.93, 42.61], [1.17, 11.18, 42.61], [3.57, 10.75, 42.04], [1.16, 13.36, 42.04], [1.16, 10.52, 38.87], [3.57, 7.9, 38.87], [1.17, 8.34, 38.3], [3.57, 10.08, 38.3], [3.57, 12.93, 36.74], [1.17, 11.18, 36.74], [3.57, 10.75, 36.18], [1.16, 13.36, 36.17], [1.16, 10.22, 32.52], [3.56, 7.6, 32.6], [1.22, 8.03, 31.99], [3.63, 9.81, 32.02], [3.71, 12.68, 30.94], [1.26, 11.08, 30.27], [3.58, 10.69, 29.98], [1.07, 13.45, 30.37], [1.17, 4.79, 50.64], [3.58, 2.17, 50.63], [1.17, 2.6, 50.08], [3.57, 4.36, 50.09], [3.57, 7.21, 48.51], [1.17, 5.46, 48.51], [3.58, 5.02, 47.96], [1.17, 7.64, 47.96], [1.16, 4.82, 44.73], [3.57, 2.21, 44.74], [1.17, 2.64, 44.17], [3.57, 4.39, 44.17], [3.57, 7.24, 42.61], [1.17, 5.49, 42.61], [3.57, 5.06, 42.04], [1.16, 7.67, 42.04], [1.16, 4.82, 38.87], [3.57, 2.21, 38.87], [1.17, 2.64, 38.3], [3.57, 4.39, 38.3], [3.57, 7.24, 36.74], [1.17, 5.49, 36.74], [3.57, 5.06, 36.18], [1.16, 7.67, 36.17], [1.15, 4.41, 32.5], [3.56, 1.76, 32.51], [1.25, 2.21, 31.95], [3.66, 3.96, 32.12], [3.6, 6.84, 30.52], [1.19, 5.04, 30.22], [3.59, 4.68, 29.91], [1.19, 7.32, 29.83], [1.17, 21.87, 50.64], [3.58, 19.25, 50.63], [1.17, 19.68, 50.08], [3.57, 21.44, 50.09], [3.57, 1.52, 48.51], [1.17, 22.53, 48.51], [3.58, 22.1, 47.96], [1.17, 1.95, 47.96], [1.16, 21.9, 44.73], [3.57, 19.28, 44.74], [1.17, 19.72, 44.17], [3.57, 21.46, 44.17], [3.57, 1.54, 42.61], [1.17, 22.57, 42.61], [3.57, 22.13, 42.04], [1.16, 1.98, 42.04], [1.16, 21.9, 38.87], [3.57, 19.28, 38.87], [1.17, 19.72, 38.3], [3.57, 21.46, 38.3], [3.57, 1.54, 36.74], [1.17, 22.57, 36.74], [3.57, 22.13, 36.18], [1.16, 1.98, 36.17], [1.13, 21.68, 33.04], [3.55, 19.05, 33.31], [1.29, 19.42, 32.68], [3.7, 21.15, 32.61], [3.64, 1.01, 30.27], [1.25, 22.06, 30.8], [3.56, 21.41, 30.25], [1.18, 1.3, 29.94]], "relaxed_positions_A": [[3.61, 3.54, 6.96], [1.2, 1.94, 7.59], [1.19, 6.58, 7.61], [3.61, 1.07, 9.08], [3.6, 5.68, 9.24], [1.2, 3.68, 9.99], [1.21, 7.48, 11.26], [3.61, 1.92, 11.93], [3.61, 4.97, 12.19], [1.2, 2.62, 13.54], [1.2, 5.67, 13.8], [3.61, 0.15, 14.47], [3.61, 3.94, 15.76], [1.2, 1.87, 16.43], [1.2, 6.42, 16.69], [3.61, 1.17, 18.04], [3.61, 5.72, 18.3], [1.2, 3.65, 18.97], [1.2, 7.44, 20.26], [3.61, 1.92, 20.93], [3.61, 4.97, 21.19], [1.2, 2.62, 22.54], [1.2, 5.67, 22.8], [3.61, 0.15, 23.48], [3.6, 3.9, 24.76], [1.2, 2.05, 25.54], [1.2, 6.49, 25.6], [3.6, 1.18, 27.41], [3.6, 5.73, 27.08], [1.19, 4.1, 27.88], [3.61, 11.13, 6.96], [1.2, 9.53, 7.59], [1.19, 14.17, 7.61], [3.61, 8.66, 9.08], [3.6, 13.27, 9.24], [1.2, 11.27, 9.99], [1.21, 15.07, 11.26], [3.61, 9.51, 11.93], [3.61, 12.56, 12.19], [1.2, 10.21, 13.54], [1.2, 13.26, 13.8], [3.61, 7.74, 14.47], [3.61, 11.53, 15.76], [1.2, 9.46, 16.43], [1.2, 14.01, 16.69], [3.61, 8.76, 18.04], [3.61, 13.31, 18.3], [1.2, 11.24, 18.97], [1.2, 15.03, 20.26], [3.61, 9.51, 20.93], [3.61, 12.56, 21.19], [1.2, 10.21, 22.54], [1.2, 13.26, 22.8], [3.61, 7.71, 23.47], [3.61, 11.47, 24.73], [1.2, 9.46, 25.43], [1.21, 13.97, 25.7], [3.59, 8.65, 27.09], [3.61, 13.11, 27.23], [1.2, 11.37, 27.8], [3.61, 18.72, 6.96], [1.2, 17.12, 7.59], [1.19, 21.76, 7.61], [3.61, 16.25, 9.08], [3.6, 20.86, 9.24], [1.2, 18.86, 9.99], [1.21, 22.66, 11.26], [3.61, 17.1, 11.93], [3.61, 20.15, 12.19], [1.2, 17.8, 13.54], [1.2, 20.85, 13.8], [3.61, 15.32, 14.47], [3.61, 19.12, 15.76], [1.2, 17.05, 16.43], [1.2, 21.6, 16.69], [3.61, 16.35, 18.04], [3.61, 20.9, 18.3], [1.2, 18.83, 18.97], [1.2, 22.62, 20.26], [3.61, 17.1, 20.93], [3.61, 20.15, 21.19], [1.2, 17.8, 22.54], [1.2, 20.85, 22.8], [3.61, 15.28, 23.47], [3.61, 19.14, 24.69], [1.21, 17.01, 25.48], [1.21, 21.91, 25.64], [3.62, 16.11, 27.13], [3.62, 20.96, 27.05], [1.22, 19.24, 27.5], [1.12, 16.05, 50.61], [3.52, 13.42, 50.61], [1.12, 13.86, 50.06], [3.52, 15.61, 50.06], [3.51, 18.46, 48.49], [1.11, 16.71, 48.49], [3.53, 16.27, 47.94], [1.12, 18.89, 47.93], [1.11, 16.08, 44.71], [3.51, 13.46, 44.71], [1.11, 13.89, 44.15], [3.51, 15.64, 44.15], [3.51, 18.49, 42.58], [1.11, 16.74, 42.58], [3.51, 16.31, 42.02], [1.11, 18.92, 42.02], [1.11, 16.08, 38.84], [3.51, 13.46, 38.85], [1.11, 13.89, 38.28], [3.51, 15.64, 38.28], [3.51, 18.49, 36.72], [1.11, 16.74, 36.72], [3.51, 16.31, 36.15], [1.11, 18.92, 36.15], [1.12, 15.8, 33.25], [3.51, 13.15, 33.07], [1.29, 13.68, 32.58], [3.7, 15.37, 32.6], [3.71, 18.27, 31.18], [1.3, 16.53, 31.14], [3.52, 16.13, 30.56], [1.12, 18.7, 30.66], [1.12, 10.35, 50.61], [3.52, 7.73, 50.61], [1.12, 8.16, 50.06], [3.52, 9.92, 50.06], [3.51, 12.77, 48.49], [1.11, 11.02, 48.49], [3.53, 10.58, 47.94], [1.12, 13.2, 47.93], [1.11, 10.38, 44.71], [3.51, 7.77, 44.71], [1.11, 8.2, 44.15], [3.51, 9.95, 44.15], [3.51, 12.8, 42.58], [1.11, 11.05, 42.58], [3.51, 10.62, 42.02], [1.11, 13.23, 42.02], [1.11, 10.38, 38.84], [3.51, 7.77, 38.85], [1.11, 8.2, 38.28], [3.51, 9.95, 38.28], [3.51, 12.8, 36.72], [1.11, 11.05, 36.72], [3.51, 10.62, 36.15], [1.11, 13.23, 36.15], [1.13, 10.22, 32.47], [3.5, 7.6, 32.6], [1.29, 8.06, 31.97], [3.69, 9.78, 31.99], [3.7, 12.66, 30.93], [1.25, 11.08, 30.21], [3.58, 10.69, 29.95], [1.07, 13.44, 30.31], [1.12, 4.66, 50.61], [3.52, 2.04, 50.61], [1.12, 2.47, 50.06], [3.52, 4.23, 50.06], [3.51, 7.08, 48.49], [1.11, 5.32, 48.49], [3.53, 4.89, 47.94], [1.12, 7.51, 47.93], [1.11, 4.69, 44.71], [3.51, 2.07, 44.71], [1.11, 2.51, 44.15], [3.51, 4.25, 44.15], [3.51, 7.1, 42.58], [1.11, 5.36, 42.58], [3.51, 4.92, 42.02], [1.11, 7.54, 42.02], [1.11, 4.69, 38.84], [3.51, 2.07, 38.85], [1.11, 2.51, 38.28], [3.51, 4.25, 38.28], [3.51, 7.1, 36.72], [1.11, 5.36, 36.72], [3.51, 4.92, 36.15], [1.11, 7.54, 36.15], [1.14, 4.45, 32.48], [3.55, 1.76, 32.49], [1.27, 2.26, 31.96], [3.68, 3.94, 32.18], [3.69, 6.78, 30.57], [1.23, 5.03, 30.2], [3.58, 4.65, 29.91], [1.08, 7.3, 29.79], [1.12, 21.74, 50.61], [3.52, 19.11, 50.61], [1.12, 19.55, 50.06], [3.52, 21.31, 50.06], [3.51, 1.38, 48.49], [1.11, 22.4, 48.49], [3.53, 21.96, 47.94], [1.12, 1.82, 47.93], [1.11, 21.77, 44.71], [3.51, 19.15, 44.71], [1.11, 19.59, 44.15], [3.51, 21.33, 44.15], [3.51, 1.41, 42.58], [1.11, 22.43, 42.58], [3.51, 22.0, 42.02], [1.11, 1.84, 42.02], [1.11, 21.77, 38.84], [3.51, 19.15, 38.85], [1.11, 19.59, 38.28], [3.51, 21.33, 38.28], [3.51, 1.41, 36.72], [1.11, 22.43, 36.72], [3.51, 22.0, 36.15], [1.11, 1.84, 36.15], [1.12, 21.67, 33.04], [3.55, 19.01, 33.3], [1.29, 19.41, 32.68], [3.71, 21.11, 32.68], [3.62, 1.01, 30.21], [1.21, 22.09, 30.82], [3.55, 21.42, 30.24], [1.17, 1.33, 29.95]], "largest_force_eV_per_A": 0.018}, "run_times": ["structure search with the learned potential PET-MAD and D3 (218 atoms): 462 s on 16 vCPUs (AMD EPYC).", "r²SCAN+rVV10 potentials and edges of a bulk crystal in our DFT code, 2 runs (8 to 12 atoms): 3 to 7 s each on 16 vCPUs (AMD EPYC).", "HSE06 band edges of a bulk crystal in our DFT code, 2 runs (8 to 12 atoms): 5 to 19 s each on 16 vCPUs (AMD EPYC, Intel Xeon).", "r²SCAN+rVV10 relaxation of a slab in our DFT code (218 atoms): 730 s on 60 vCPUs (Intel Xeon).", "r²SCAN+rVV10 single point of a slab in our DFT code (218 atoms): 459 s on 60 vCPUs (Intel Xeon).", "r²SCAN+rVV10 relaxation of a slab in our DFT code, 2 runs (90 to 128 atoms): 274 to 356 s each on 16 vCPUs (Intel Xeon).", "r²SCAN+rVV10 single point of a slab in our DFT code, 2 runs (90 to 128 atoms): 230 to 357 s each on 16 vCPUs (Intel Xeon)."]}